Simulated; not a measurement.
{"property": "local vibrational modes of a defect", "host": "silicon", "formula": "Si", "defect": "Au on a site of Si paired with an interstitial C", "symbol": "Au_Si–C_i", "charge": "-2", "space_group_of_the_host": "Fd-3m", "series": ["Local modes of an interstitial C paired with another defect, in silicon", "Local modes of Au_Si–C_i in silicon, by charge", "Local modes of Au_Si–C_i(-2) across hosts"], "method": "Every value is calculated by DFT, and not measured, in the plane-wave PAW program VASP 6.6.1, and is in the meta-GGA r²SCAN unless it's under another method's name. The cell has 216 sites, on the lattice of r²SCAN in our DFT code, with one mean-value k-point, a cutoff of 500 eV and the PAW files Au_sv_GW, C_GW_new and Si. Its charge has a uniform background, and its forces no correction for that. Each run began with a rough one in PBEsol, from neutral atoms, whose mismatch in charge can set off a BRMIX warning there. The form and spin that it starts from were the lowest at this charge in HSE06, in a search of many sites, shapes and spins in our DFT code, on an earlier build, in which this charge is stable for some Fermi levels. That leaves out states whose carrier spreads into the host's bands. Such a search misses a lower form in about 4% of cases. r²SCAN relaxed that start, and moved the light atom (C#1) by ±0.02 Å along three axes. The other force constants began as the perfect supercell's in r²SCAN, with guessed springs for new bonds. Those that a local mode needs were then calculated, by further moves along it, until at least 95% of it lay along calculated moves. That analysis is by our own code. To compare methods, r²SCAN, the screened hybrid HSE06 and the GGAs PBEsol and RPBE were each set to relax the defect in a cell of 64 sites with one k-point, and to move it there along the highest of those modes, up to three (only the highest of a degenerate set), allowing for a small change in their shape. All keep that one lattice. Each method's own would change its values. There is no dispersion term, spin–orbit coupling, temperature or zero-point expansion of the lattice.", "lab_check": "For modes of heavier atoms, r²SCAN passed a check against 45 measured lines in semiconductors, with none in an oxide. It found no mode for one. Its harmonic values of the rest were 2.0% off on average and 9% at worst, and its changes between defects in one host were 8% off, with the right sign in 269 of the 270 that were over 3%. HSE06 was about 2% off, and PBEsol and RPBE 3 to 4% too low. Over both H and heavier atoms, 45 isotope shifts were 4.6% off. Most of the measured lines were read in abstracts, reviews and tables, and no mode in a gap of the host's bands was among them.", "known_error": "In four defects in silicon, a 2×2×2 k-mesh changed the local modes in this cell by at most 1.3%. But it changed the two of H beside Pt by 6% and 25%, and H beside Ag didn't converge on it, so a defect with a deep level and a soft bond can be much further off. Harder PAW files at 950 eV changed 115 defects' modes by 0.5% on average and 7% at most. Moving every atom changed three defects' by at most 0.2%. A mode near a band's edge can count as local in one cell and not in another, and one can be missed if it's weakly localised, above all in a gap, or if it lies mostly on a displaced neighbour. Under 1,000 cm⁻¹ HSE06's values, which come from its forces, are now and then rough. ", "definitions": "A local mode here lies outside the perfect crystal's phonon bands (over 1% above their top, or in a gap and 2.5% clear of them), and has at least 30% of its kinetic energy on the light atoms and their neighbours. The defect's other atoms may have modes of their own, which are given apart, and only where they were calculated and lie over 2% above the bands. The point group is that of the atoms within about 3 Å of the defect, to 0.05 Å. Modes that it makes degenerate are given as one, at their mean, since the cell's shape and its k-points can split them, and can lower the point group too. Wavenumbers are harmonic unless they're called anharmonic, and are for each element's commonest isotope. Whether a mode shows in infrared absorption or Raman scattering isn't calculated. A light atom's force constants and own wavenumbers are with every other atom held, along its three principal axes, and aren't lines of a spectrum. Its quartiles are those of the wavenumbers among which its kinetic energy along that axis is shared once all atoms move. Inside the host's bands these are rough, since they rest mostly on the perfect crystal's force constants, and are no sharp lines. A small v is a vacancy.", "notes": ["In the search this charge was stable over less than 0.15 eV of Fermi levels in HSE06 and not stable in r²SCAN, so it may not occur in equilibrium."], "structure_in_r²SCAN": {"shape": "One C lies between the sites, with 3 Si at 1.81 to 1.85 Å. One Au lies 0.59 Å from a 4-fold site of Si, with 5 Si at 2.42 to 2.53 Å. Those two atoms are 3.49 Å apart. Of the host's other atoms, these have drawn apart: Si–Si from 2.36 to 3.32 Å.", "point_group": "Cs", "atoms_Å": {"C#1": "0.000 0.000 0.000", "Si#2": "-1.232 1.231 -0.479", "Si#3": "0.608 -0.584 1.611", "Si#4": "1.196 -1.215 -0.725", "Au#5": "2.358 -2.337 1.076"}, "largest_force_left_eV/Å": 0.005}, "electrons_in_r²SCAN": {"net_spin_μB": 1, "moments_in_the_atoms'_spheres_μB": {"C#1": 0.31}, "least_gap_within_one_spin_at_the_k_point_eV": 0.31, "energies_of_other_net_spins_above_it_unrelaxed_with_64_sites_and_one_k_point_eV": {"3 μB": 0.65}}, "top_of_the_host's_phonon_bands_in_r²SCAN": "519 cm⁻¹, from the force constants of a perfect cell of 216 sites.", "local_modes": [{"r²SCAN_wavenumber_cm⁻¹": 999, "degeneracy": 1, "lies": "92% above the host's phonon bands", "shares_of_its_kinetic_energy": {"C#1": 0.84, "Si#2": 0.09, "Si#3": 0.04, "Si#4": 0.03}, "moves_for_a_longest_of_1": {"C#1": "0.66 -0.66 0.35", "Si#2": "-0.15 0.14 -0.05", "Si#3": "-0.05 0.05 -0.13", "Si#4": "-0.08 0.08 0.04"}, "changes_of_bonds_with_those_moves": {"C#1–Si#2": 1.21, "C#1–Si#3": -0.89, "C#1–Si#4": -0.84}, "direction_of_C#1's_move": "15° from a ⟨111⟩ direction", "isotopes_in_r²SCAN": [{"change": "¹³C in place of ¹²C at C#1", "wavenumber_cm⁻¹": 966, "shift_cm⁻¹": -32.9}, {"change": "³⁰Si in place of ²⁸Si at Si#2", "wavenumber_cm⁻¹": 996, "shift_cm⁻¹": -2.9}], "by_method_with_64_sites_and_one_k_point_cm⁻¹": {"r²SCAN": 991, "HSE06": 996, "PBEsol": 983, "RPBE": 982}, "methods'_range_as_%_of_their_mean": 1.4}, {"r²SCAN_wavenumber_cm⁻¹": 705, "degeneracy": 1, "lies": "36% above the host's phonon bands", "shares_of_its_kinetic_energy": {"C#1": 0.72, "Si#3": 0.18, "Si#4": 0.09}, "moves_for_a_longest_of_1": {"C#1": "0.25 -0.27 -0.93", "Si#2": "-0.05 0.05 0.01", "Si#3": "0.09 -0.08 0.31", "Si#4": "-0.14 0.15 0.09"}, "changes_of_bonds_with_those_moves": {"C#1–Si#2": 0.17, "C#1–Si#3": 0.99, "C#1–Si#4": -0.93}, "direction_of_C#1's_move": "21° from a ⟨100⟩ direction", "isotopes_in_r²SCAN": [{"change": "¹³C in place of ¹²C at C#1", "wavenumber_cm⁻¹": 686, "shift_cm⁻¹": -19.7}, {"change": "³⁰Si in place of ²⁸Si at Si#3", "wavenumber_cm⁻¹": 701, "shift_cm⁻¹": -4.2}], "by_method_with_64_sites_and_one_k_point_cm⁻¹": {"r²SCAN": 701, "HSE06": 708, "PBEsol": 694, "RPBE": 692}, "methods'_range_as_%_of_their_mean": 2.3}], "light_atoms_in_r²SCAN": [{"atom": "C#1", "neighbours_Å": {"Si#2": 1.806, "Si#3": 1.818, "Si#4": 1.852}, "principal_axes": [{"axis": "-0.66 0.66 -0.34", "force_constant_eV/Å²": 37.5, "own_wavenumber_cm⁻¹": 921, "quartiles_cm⁻¹": [1000, 1000, 1000]}, {"axis": "-0.23 0.25 0.94", "force_constant_eV/Å²": 16.5, "own_wavenumber_cm⁻¹": 611, "quartiles_cm⁻¹": [340, 710, 710]}, {"axis": "0.71 0.70 -0.01", "force_constant_eV/Å²": 4.19, "own_wavenumber_cm⁻¹": 308, "quartiles_cm⁻¹": [290, 320, 320]}]}], "bonds_by_method_with_64_sites_and_one_k_point_Å": {"mean from C#1 to Si#2, Si#3 and Si#4": {"r²SCAN": 1.829, "HSE06": 1.83, "PBEsol": 1.829, "RPBE": 1.833}}, "host_crystal": {"primitive_cell_Å": ["0.0000 2.7221 -2.7221", "-2.7221 -2.7221 0.0000", "0.0000 2.7221 2.7221"], "supercell_matrices": {"216 sites": [[-3, -6, -3], [-3, 0, 3], [-3, 0, -3]], "64 sites": [[-2, -4, -2], [-2, 0, 2], [-2, 0, -2]]}}, "run_times": ["r²SCAN relaxation, force constants and local modes, in VASP, in the main cell (217 atoms): 7,995 s on 32 vCPUs (Intel Xeon).", "r²SCAN relaxation and displacements, in VASP, in the small cell (65 atoms): 790 s on 16 vCPUs (AMD EPYC).", "HSE06 relaxation and displacements, in VASP, in the small cell (65 atoms): 912 s on 32 vCPUs (AMD EPYC).", "PBEsol relaxation and displacements, in VASP, in the small cell (65 atoms): 399 s on 16 vCPUs (AMD EPYC).", "RPBE relaxation and displacements, in VASP, in the small cell (65 atoms): 465 s on 16 vCPUs (AMD EPYC).", "r²SCAN single point at another spin, in VASP, in the small cell (65 atoms): 86 s on 16 vCPUs (Intel Xeon)."]}